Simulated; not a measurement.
{"formula": "TaNb5Ru6", "space_group": "Immm", "property": "Bader charges", "method": {"name": "r²SCAN, with Bader's analysis of the density", "program": "our DFT code", "known_error": "In our tests on over 100 crystals, our DFT code's and VASP's mean charges of an element differed by 0.01 e in the median, and by about 0.3 e at most, in perchlorates, where our DFT code's match a calculation with all the electrons."}, "notes": ["Sites are numbered by element in the order of the structure's list, and are given only where an element's atoms differ by 0.05 e or more.", "A Bader charge is not an oxidation state: in a salt it's usually smaller, and in an alloy it also counts how the atoms share the space.", "Our own script averages the atoms' charges, and gives any maximum of the density on a bond between two like atoms of a non-metal or metalloid to those atoms.", "Electrons between the atoms, as in an electride, count as an atom's unless the density has a maximum there.", "The values leave out spin–orbit coupling."], "structure": {"cell": {"a": 4.331, "b": 6.908, "c": 12.653}, "sites": [["Ta", "2a", 0, 0, 0], ["Nb", "2d", 0.5, 0, 0.5], ["Nb", "4i", 0, 0, 0.3585], ["Nb", "4j", 0.5, 0, 0.1835], ["Ru", "4h", 0, 0.2862, 0.5], ["Ru", "8l", 0, 0.2265, 0.1677]], "relaxed_in": "r²SCAN", "starting_structure": "a guess, made by putting other elements into another crystal's structure, and relaxing or resizing it with learned potentials"}, "values": {"mean_charges_e": {"Ta": 1.29, "Nb": 1.09, "Ru": -1.12}, "charges_of_unlike_sites_e": {"Nb1": 0.85, "Nb2": 1.06, "Nb3": 1.23}, "mean_basin_volumes_Å3": {"Ta": 12.6, "Nb": 13.5, "Ru": 18.2}}, "ground_state": {"method": "r²SCAN", "program": "our DFT code", "energy_above_hull_meV_per_atom": 0, "magnetic_order": "none"}, "run_times": {"this_property": ["Our DFT code, r²SCAN single point with Bader charges (12 atoms, 480 k-points): 13 s on 16 vCPUs (AMD EPYC)."]}}